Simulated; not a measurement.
{"formula": "FrRb2Sb", "space_group": "Fm-3m", "property": "Bader charges", "method": {"name": "r²SCAN+rVV10, with Bader's analysis of the density", "program": "our DFT code", "known_error": "In our tests on over 100 crystals, our DFT code's and VASP's mean charges of an element differed by 0.01 e in the median, and by about 0.3 e at most, in perchlorates, where our DFT code's match a calculation with all the electrons."}, "notes": ["A Bader charge is not an oxidation state: in a salt it's usually smaller, and in an alloy it also counts how the atoms share the space.", "Our own script averages the atoms' charges, and gives any maximum of the density on a bond between two like atoms of a non-metal or metalloid to those atoms.", "The values leave out spin–orbit coupling.", "The remaining notes are on the crystal's structure and ground state.", "Nearly all the compounds of Fr from which the hull is built are copies of like elements' compounds, so a missing competing phase is likelier than usual.", "Without spin–orbit coupling, a narrow gap in r²SCAN+rVV10 of a compound of Sb, Te, Hg or Tl can be too wide as well as too narrow.", "With spin–orbit coupling a gap in r²SCAN+rVV10 is usually too narrow, so it needn't be nearer the real one than the gap without."], "structure": {"cell": {"a": 8.884}, "sites": [["Fr", "4a", 0, 0, 0], ["Rb", "8c", 0.25, 0.25, 0.25], ["Sb", "4b", 0.5, 0.5, 0.5]], "relaxed_in": "r²SCAN+rVV10", "starting_structure": "a guess, made by putting other elements into another crystal's structure, with its cell estimated from like compounds, by learned potentials and a fit to DFT's volumes"}, "values": {"mean_charges_e": {"Fr": 0.63, "Rb": 0.68, "Sb": -1.98}, "mean_basin_volumes_Å3": {"Fr": 45.1, "Rb": 30.2, "Sb": 69.7}}, "ground_state": {"method": "r²SCAN+rVV10", "program": "our DFT code", "energy_above_hull_meV_per_atom": 0, "magnetic_order": "none"}, "run_times": {"this_property": ["Our DFT code, r²SCAN+rVV10 single point with Bader charges (4 atoms, 6×6×6 k-mesh): 16 s on 4 vCPUs (Intel Xeon)."]}}